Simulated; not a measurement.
{"series": "Slip in B2 NiAl", "what_changes": "the fault or slip", "about": "These values are gathered from the members' own records, and the series may have further members that aren't given here. A pair of members is compared in the methods that have both. The methods disagree on it if two put it in opposite orders, each by more than any stated margin, and it's otherwise too close to tell if one is within that margin. Signs are counted likewise. A percentage is null where the mean size is within the margin. Agreement between methods doesn't show that they're right.", "quantities": [{"quantity": "the highest energy on the straight path, in mJ/m²", "methods_and_checks": ["r²SCAN relaxed a member in the DFT code, with plane waves and PAW, and any other functional is a single point on that structure, scaled to its own volume but for HSE06 and TASK. The energy of slip hasn't been checked against measurements."], "members": [{"member": "slip by 1/2[1 -1 1] on (1 1 0)", "r2SCAN": 941.0, "PBEsol": 889.0, "RPBE": 778.0, "LDA": 931.0}, {"member": "slip by 1/2[1 1 -1] on (1 1 2)", "r2SCAN": 985.0, "PBEsol": 921.0, "RPBE": 807.0, "LDA": 959.0}, {"member": "slip by [0 0 1] on (1 0 0)", "r2SCAN": 1635.0, "PBEsol": 1528.0, "RPBE": 1320.0, "LDA": 1561.0}, {"member": "slip by [0 0 1] on (1 1 0)", "r2SCAN": 1449.0, "PBEsol": 1314.0, "RPBE": 1166.0, "LDA": 1338.0}], "agreement": {"margin": 5.0, "all methods": {"on_each_member's_sign": {"agree": 4, "disagree": 0}, "on_each_pair's_order": {"agree": 6, "disagree": 0}}, "PBEsol against r2SCAN": {"on_each_member's_sign": {"agree": 4, "disagree": 0}, "on_each_pair's_order": {"agree": 6, "disagree": 0}, "mean_difference": -89.5, "mean_absolute_difference_as_percent_of_the_mean_size": 7.1, "mean_absolute_difference_in_changes_between_members_as_percent_of_their_mean_size": 11.5}, "RPBE against r2SCAN": {"on_each_member's_sign": {"agree": 4, "disagree": 0}, "on_each_pair's_order": {"agree": 6, "disagree": 0}, "mean_difference": -235.0, "mean_absolute_difference_as_percent_of_the_mean_size": 18.7, "mean_absolute_difference_in_changes_between_members_as_percent_of_their_mean_size": 22.0}, "LDA against r2SCAN": {"on_each_member's_sign": {"agree": 4, "disagree": 0}, "on_each_pair's_order": {"agree": 6, "disagree": 0}, "mean_difference": -55.2, "mean_absolute_difference_as_percent_of_the_mean_size": 4.4, "mean_absolute_difference_in_changes_between_members_as_percent_of_their_mean_size": 13.8}}}, {"quantity": "the highest energy on the path that relaxes sideways, in mJ/m²", "methods_and_checks": ["r²SCAN relaxed a member in the DFT code, with plane waves and PAW, and any other functional is a single point on that structure, scaled to its own volume but for HSE06 and TASK. The energy of slip hasn't been checked against measurements."], "members": [{"member": "slip by 1/2[1 -1 1] on (1 1 0)", "r2SCAN": 811.0, "PBEsol": 755.0, "RPBE": 659.0, "LDA": 782.0}, {"member": "slip by [0 0 1] on (1 1 0)", "r2SCAN": 804.0, "PBEsol": 749.0, "RPBE": 653.0, "LDA": 776.0}], "agreement": {"margin": 5.0, "all methods": {"on_each_member's_sign": {"agree": 2, "disagree": 0}, "on_each_pair's_order": {"agree": 1, "disagree": 0}}, "PBEsol against r2SCAN": {"on_each_member's_sign": {"agree": 2, "disagree": 0}, "on_each_pair's_order": {"agree": 1, "disagree": 0}, "mean_difference": -55.5, "mean_absolute_difference_as_percent_of_the_mean_size": 6.9, "mean_absolute_difference_in_changes_between_members_as_percent_of_their_mean_size": 14.3}, "RPBE against r2SCAN": {"on_each_member's_sign": {"agree": 2, "disagree": 0}, "on_each_pair's_order": {"agree": 1, "disagree": 0}, "mean_difference": -152.0, "mean_absolute_difference_as_percent_of_the_mean_size": 18.8, "mean_absolute_difference_in_changes_between_members_as_percent_of_their_mean_size": 14.3}, "LDA against r2SCAN": {"on_each_member's_sign": {"agree": 2, "disagree": 0}, "on_each_pair's_order": {"agree": 1, "disagree": 0}, "mean_difference": -28.5, "mean_absolute_difference_as_percent_of_the_mean_size": 3.5, "mean_absolute_difference_in_changes_between_members_as_percent_of_their_mean_size": 14.3}}}]}